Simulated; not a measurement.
{"series": "Competing phases: perovskite SrZrO₃ with n times 1 Sn for Zr, with its cations in a quasi-random order, stress-free", "what_changes": "the share", "about": "These values are gathered from the members' own records, and the series may have further members that aren't given here. A pair of members is compared in the methods that have both. The methods disagree on it if two put it in opposite orders, each by more than any stated margin, and it's otherwise too close to tell if one is within that margin. Signs are counted likewise. A percentage is null where the mean size is within the margin. Agreement between methods doesn't show that they're right.", "quantities": [{"quantity": "its energy over the compounds into which it could split, in meV per formula unit", "methods_and_checks": ["DFT in VASP at 0 K, in small ordered cells, from structures that the learned potential PET-MAD proposed. Each functional has its own relaxations, but for HSE06, which is on the r²SCAN+rVV10 structures. For such cells it has no check against measurements. A doped cell is one arrangement in one shape of cell, either of which can decide the sign of a change."], "members": [{"member": "n = 2 in 8 formula units, Sr₈Zr₆Sn₂O₂₄", "note": "As the cell repeats, its added Sn atoms form endless rows of sites under 4 Å apart.", "r²SCAN+rVV10": -24.9, "PBEsol": -29.4, "LDA": -29.8, "HSE06": -24.0}, {"member": "n = 4 in 8 formula units, Sr₈Zr₄Sn₄O₂₄", "note": "As the cell repeats, its added Sn atoms form an endless network of sites under 4 Å apart.", "r²SCAN+rVV10": -39.2, "PBEsol": -45.3, "LDA": -45.8, "HSE06": -37.6}, {"member": "n = 6 in 8 formula units, Sr₈Zr₂Sn₆O₂₄", "note": "As the cell repeats, its remaining Zr atoms form endless rows of sites under 4 Å apart.", "r²SCAN+rVV10": -28.3, "PBEsol": -32.3, "LDA": -32.4, "HSE06": -27.4}], "agreement": {"margin": 1.5, "all methods": {"on_each_member's_sign": {"agree": 3, "disagree": 0}, "on_each_pair's_order": {"agree": 3, "disagree": 0}}, "PBEsol against r²SCAN+rVV10": {"on_each_member's_sign": {"agree": 3, "disagree": 0}, "on_each_pair's_order": {"agree": 3, "disagree": 0}, "mean_difference": -4.87, "mean_absolute_difference_as_percent_of_the_mean_size": 15.8, "mean_absolute_difference_in_changes_between_members_as_percent_of_their_mean_size": 14.7}, "LDA against r²SCAN+rVV10": {"on_each_member's_sign": {"agree": 3, "disagree": 0}, "on_each_pair's_order": {"agree": 3, "disagree": 0}, "mean_difference": -5.2, "mean_absolute_difference_as_percent_of_the_mean_size": 16.9, "mean_absolute_difference_in_changes_between_members_as_percent_of_their_mean_size": 17.5}, "HSE06 against r²SCAN+rVV10": {"on_each_member's_sign": {"agree": 3, "disagree": 0}, "on_each_pair's_order": {"agree": 3, "disagree": 0}, "mean_difference": 1.13, "mean_absolute_difference_as_percent_of_the_mean_size": 3.7, "mean_absolute_difference_in_changes_between_members_as_percent_of_their_mean_size": 4.9}}}]}